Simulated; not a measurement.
{"formula": "NpZn3As3", "space_group": "R-3", "property": "effective masses", "method": {"name": "r²SCAN without spin–orbit coupling or phonons, as the bare bands' conductivity masses, averaged over each edge's carriers at 300 K", "program": "The DFT code and BoltzTraP2 26.3.1", "known_error": "We have no test on magnets or on f bands, whose masses depend strongly on the functional."}, "notes": ["A carrier's mass is the harmonic mean over directions.", "The distance to the next band is the least at one k-point, among the states within 0.1 eV of the edge.", "The masses are averaged over magnetic domains.", "A density-of-states mass is that of one band with both spins which would hold as many carriers.", "The moments are held in their order, which a real crystal may have lost at 300 K. Another order, even of nearly the same energy, can halve or double a heavy mass.", "In reality an actinide's 5f bands are much changed by spin–orbit coupling and by correlation, which are left out, so the figures for any edge that is made of them are only a rough guide.", "Coordinates of k are in the reciprocal axes of the conventional cell.", "The remaining notes are on the crystal's structure and ground state.", "A partly filled 5f shell has several states in r²SCAN, and a calculation can end in one that is up to 0.1 eV per atom above the lowest, with another gap and another ranking of the magnetic orders.", "The ground state's moments on neptunium are the spins alone, without the orbital moments that spin–orbit coupling brings. The real moments on neptunium, and their order, may be quite different, or they may vanish.", "The ground state's two gaps alone don't show whether spin–orbit coupling has inverted the bands.", "With spin–orbit coupling a gap in r²SCAN is usually too narrow, unless the bands are inverted, so it needn't be nearer the real one than the gap without.", "r²SCAN can choose the wrong magnetic order, or give one to a crystal that really has none."], "caution": "Some of these results are doubtful; see the notes after them.", "values": {"electron_mass_mₑ": 0.39, "electron_masses_by_direction_mₑ": {"in the ab plane": 0.3, "along c": 1.0}, "electron_density_of_states_mass_mₑ": 0.86, "effective_density_of_conduction_states_at_300_K_per_cm3": 2e+19, "conduction_bottom_at": "zone-boundary point k = (0, 0.5, 1)", "distance_to_the_next_conduction_band_of_its_spin_eV": 0.18, "distance_to_the_conduction_bottom_of_the_other_spin_eV": 0.21, "hole_mass_mₑ": 0.36, "hole_masses_by_direction_mₑ": {"in the ab plane": 0.42, "along c": 0.27}, "hole_density_of_states_mass_mₑ": 0.49, "effective_density_of_valence_states_at_300_K_per_cm3": 8.7e+18, "valence_top_at": "Γ", "distance_to_the_next_valence_band_of_its_spin_eV": 0.06, "distance_to_the_valence_top_of_the_other_spin_eV": 0.68}, "structure": {"cell": {"a": 7.167, "c": 20.678}, "sites": [["Np", "6c", 0, 0, 0.1662], ["Zn", "18f", -0.0029, 0.3324, 0.2889], ["As", "18f", -0.0017, 0.6638, 0.9186]], "relaxed_in": "r²SCAN", "starting_structure": "a guess, made by putting other elements into another crystal's structure, and relaxing or resizing it with learned potentials"}, "ground_state": {"method": "r²SCAN", "program": "dft", "energy_above_hull_meV_per_atom": 0, "magnetic_order": "ferromagnetic", "kind_of_order_is_decided_in_this_method": false}, "notes_on_the_results": {"notes": ["Spin–orbit coupling, which is left out, takes much of r²SCAN's gap, so the real masses may be far from these, and even several times lighter.", "HSE06 puts the conduction bottom at zone-boundary point k = (0.5, 0, 0.5), so the electrons' masses may differ from these.", "The remaining notes are on the crystal's structure and ground state.", "The magnetic order is undecided, since an order that lay near or below parallel spins in rougher runs has no final run on this structure.", "A distortion to a lower symmetry strains the crystal by up to 0.4% and shifts atoms by up to 0.04 Å, which is averaged out in the structure that is given.", "In r²SCAN, a gap as narrow as this crystal's is often half the real one, or less."]}, "run_times": {"this_property": ["r²SCAN single point with band energies, 5 runs (14 atoms, 168 k-points, spin-polarised): from 4.0 min (bands at 303 k-points) to 5.9 min (bands at 92 k-points) on 16 vCPUs (Intel Xeon), summing to 25 min.", "BoltzTraP2, band interpolation and Boltzmann transport (14 atoms, 6 bands, 619 irreducible k-points): 8 s on 4 vCPUs (AMD EPYC).", "Together these used 6.6 vCPU-hours."]}}